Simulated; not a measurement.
{"formula": "Y9Mg5Ni4", "space_group": "P4/mmm", "property": "plasma frequency and Fermi velocity", "method": {"name": "r²SCAN", "program": "The DFT code and BoltzTraP2 26.3.1", "known_error": "In our tests on 28 metals, its plasma frequencies missed the measured ones by 13% in the median and were mostly too high, most of all in the magnets Fe and FeSn, at 1.7 and 2.6 times the measured."}, "notes": ["BoltzTraP2 interpolated the bands from 2205 irreducible k-points. The sums over the Fermi surface are at 300 K, without spin–orbit coupling. The plasma frequency is Drude's, unscreened. All electrons are taken to have one mean free path λ, which isn't calculated. Correlations that make electrons heavier are left out."], "values": {"plasma_frequency_eV": 2.4, "rms_fermi_velocity_1e5_m_per_s": 2.69, "resistivity_times_mean_free_path_1e-16_ohm_m2": 26.1, "lowest_plasma_frequency_eV": 2.06, "highest_plasma_frequency_eV": 2.96, "resistivity_times_mean_free_path_along_best_axis_1e-16_ohm_m2": 18.1, "resistivity_times_mean_free_path_along_worst_axis_1e-16_ohm_m2": 33.4}, "structure": {"cell": {"a": 10.934, "c": 3.652}, "sites": [["Y", "1a", 0, 0, 0], ["Y", "4k", 0.3221, 0.3221, 0.5], ["Y", "4m", 0.2756, 0, 0.5], ["Mg", "1c", 0.5, 0.5, 0], ["Mg", "4n", 0.1428, 0.5, 0], ["Ni", "4j", 0.1895, 0.1895, 0]], "relaxed_in": "r²SCAN", "starting_structure": "a guess, made by putting other elements into another crystal's structure, and relaxing or resizing it with learned potentials"}, "ground_state": {"method": "r²SCAN", "program": "dft", "energy_above_hull_meV_per_atom": 1, "magnetic_order": "none"}, "notes_on_the_results": {"notes": ["The plasma frequency is 2.06 eV in the ab plane and 2.96 along c, with a root mean square of 2.40. On their own k-mesh, these sums have 0.74 states per eV and atom at the Fermi level.", "The resistivity times λ is 33.4 × 10⁻¹⁶ Ω m² in the ab plane and 18.1 along c, with a harmonic mean of 26.1."]}, "run_times": {"this_property": ["r²SCAN single point with band energies, 13 runs (18 atoms, 108 k-points): from 11 s (bands at 30 k-points) to 88 s (bands at 861 k-points) on 16 vCPUs (AMD EPYC), summing to 9.5 min.", "BoltzTraP2, band interpolation and Boltzmann transport, 6 runs (18 atoms, 13 bands): from 3 s (30 irreducible k-points) to 45 s (2,205 irreducible k-points) on 4 vCPUs (AMD EPYC), summing to 65 s.", "Together these used 2.6 vCPU-hours."]}}